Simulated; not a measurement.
{"formula": "Ca3BiRu4O14", "space_group": "R-3m", "property": "altermagnetism and spin splitting", "method": {"name": "r²SCAN", "program": "dft", "known_error": "Its classing of a given order agreed with a second analysis for all 137 antiferromagnets in our tests, so it is as sure as the calculated order and structure."}, "notes": ["These values belong to the calculated collinear order, which may well not be the real one, and another order would have others.", "The values leave out spin–orbit coupling.", "The remaining notes are on the crystal's structure and ground state.", "With spin–orbit coupling a gap in r²SCAN is usually too narrow, so it needn't be nearer the real one than the gap without.", "The magnetic orders were compared without spin–orbit coupling, which is strong on Ru, and can change which is lowest.", "r²SCAN can choose the wrong magnetic order, or give one to a crystal that really has none."], "caution": "The crystal's structure or ground state is in some doubt; see the notes after the results.", "values": {"is_altermagnet": false, "largest_spin_moment_within_a_sphere_μB": 1.41}, "structure": {"cell": {"a": 7.201, "c": 17.653}, "sites": [["Ca", "9d", 0.5, 0, 0.5], ["Bi", "3a", 0, 0, 0], ["Ru", "3b", 0, 0, 0.5], ["Ru", "9e", 0.5, 0, 0], ["O", "6c", 0, 0, 0.1225], ["O", "18h", 0.1314, 0.8686, 0.4403], ["O", "18h", 0.1372, 0.8628, 0.6888]], "relaxed_in": "r²SCAN", "starting_structure": "a guess, made by putting other elements into another crystal's structure, and relaxing or resizing it with learned potentials"}, "ground_state": {"method": "r²SCAN", "program": "dft", "energy_above_hull_meV_per_atom": 0, "magnetic_order": "antiferromagnetic"}, "notes_on_the_results": {"notes": ["In the calculated order, spins are opposed in 2/3 of the Ru2–Ru2 pairs at 3.60 Å and in 2/3 of the Ru1–Ru2 pairs at 3.60 Å. An element's sites are numbered as they come in the structure. The real crystal's pattern can be another.", "It isn't an altermagnet, since a translation takes one spin's atoms to the other's, which makes the two spins' bands the same at every k-point. None of the orders that were searched is one.", "The remaining notes are on the crystal's structure and ground state.", "In its magnetic order, a distortion shifts atoms by up to 0.05 Å, which is averaged out in the structure that is given.", "Without a U, the gap in r²SCAN of a compound with moments on an open d shell can be several times too narrow."]}}